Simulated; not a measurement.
{"material": "Cmcm CaPtO₃(110) on F-43m ZnTe(110)", "family": "junctions of semiconductors and insulators", "design": {"substrate": "ZnTe", "film": "CaPtO3", "fit": 1}, "method": "One abrupt interface between two stoichiometric slabs in vacuum, at 0 K, with the film strained to the substrate. Indices are on the axes of each space group's standard setting. Each crystal was relaxed beforehand in r²SCAN+rVV10 in VASP. The learned potential PET-MAD ranked its faces and endings, and with D3 chose the arrangement, and but for magnetic metals and some other magnets set the film's thinning and inner displacements and each slab's far face, which DFT holds as they are. r²SCAN+rVV10 in our DFT code (PAW, 480 eV, dipole correction) relaxed up to 6 Å on each side of the interface, and the same atoms of each slab alone, for up to three pairs of endings. The values are those of the pair with the highest work of separation less the cost of its two cuts, which is the potential's less what the bare slabs gain in DFT. Band edges are those of the unstrained bulk crystals in HSE06, plus any spin–orbit shift from r²SCAN in VASP, lined up by the atoms' potentials in each slab's middle, and followed to the interface along any field there.", "check_against_measurements": {"summary": "The valence offsets were compared with published measurements on 103 pairs, whatever face was measured, and the conduction offsets on 40, many of them derived from measured gaps. They were 0.91 and 0.93 eV off (root mean square). Half of the valence offsets were within 0.38 eV, but 19 missed by over 1 eV, and the worst by 3.9 eV. Sorted afterwards, those with a face that is said to be made neutral by a partly filled plane, or with a warning of a field, did no better than predicting no change, and those with a gap of over 6 eV were about 1.2 eV off. The work and the dipole are unchecked. About a fifth of the library was added after this comparison: most of its magnets, ordered alloys and semimetals, every crystal of over 24 atoms, and those with Pr, Nd or a noble gas.", "properties": {"valence offset": {"bar": "missed, with a mean error in a change of 0.92 eV, against a bar of 0.35 and 1.76 for predicting no change", "least_change_taken_as_resolved": "0.95 eV"}, "conduction offset": {"bar": "missed, with a mean error in a change of 0.70 eV, against a bar of 0.35 and 1.42 for predicting no change", "least_change_taken_as_resolved": "0.95 eV"}}}, "known_limit": "Our DFT code often warns that a k-mesh, which is shifted off Γ, lacks the crystal's symmetry. For 107 bulk crystals with that warning, the HSE06 gaps were within 0.1 eV of VASP's. Its effect on the slabs is untested.", "warnings": ["Nothing tests how far the two crystals would react in time, or whether this interface could be grown. Other faces, endings or oxygen contents can give very different values."], "caution": "Some of these results are doubtful; see the notes after them.", "substrate": {"formula": "ZnTe", "space_group": "F-43m", "lattice_lengths_A": [6.085, 6.085, 6.085], "face": "(110)", "cells_in_the_ending": 1, "outer_planes_before_relaxing": "ZnTe, ZnTe at 2.2 Å", "on_the_relaxed_bare_face": "each element's outermost atom lies at a depth of 0.0 Å for Te and 0.7 Å for Zn", "hse06_gap_eV": 2.03, "r2scan_rvv10_gap_without_spin_orbit_coupling_eV": 1.83, "spin_orbit_coupling_included": true, "bare_ionisation_energy_eV": 5.37, "bare_electron_affinity_eV": 3.34}, "film": {"formula": "CaPtO3", "space_group": "Cmcm", "lattice_lengths_A": [3.142, 9.849, 7.357], "face": "(110)", "cells_in_the_ending": 1, "outer_planes_before_relaxing": "O₂, Ca at 0.4 Å, Pt₂O at 1.0 Å, O at 1.4 Å", "on_the_relaxed_bare_face": "each element's outermost atom lies at a depth of 0.0 Å for O, 0.4 Å for Ca and 1.1 Å for Pt", "note": "The lattice lengths are the unstrained crystal's, and the bare levels the strained film's.", "hse06_gap_eV": 3.11, "r2scan_rvv10_gap_without_spin_orbit_coupling_eV": 1.64, "spin_orbit_coupling_included": true, "bare_ionisation_energy_eV": 6.18, "bare_electron_affinity_eV": 3.07}, "fit": "2 cells of CaPtO₃(110) on 3 of ZnTe(110), with [001] along [1-1-2], in 78.6 Å² and 214 atoms; the film is strained by +2.0% and +1.3% in the plane and −0.6% along its normal", "values": {"valence_offset_eV": -0.29, "conduction_offset_eV": 0.78, "work_of_separation_J_per_m2": 1.3, "shortest_distance_across_A": 1.88, "interface_dipole_eV": 0.51, "alignment": "straddling (type I), with the lower conduction edge in ZnTe and the higher valence edge in ZnTe"}, "standard_errors": {}, "definitions": {"valence_offset_eV": "The film's valence edge less the substrate's.", "conduction_offset_eV": "The film's conduction edge less the substrate's.", "work_of_separation_J_per_m2": "The energy to part the interface into two relaxed slabs, with the film still strained.", "shortest_distance_across_A": "The shortest distance between an atom of the substrate and one of the film.", "interface_dipole_eV": "How far joining raises the film's levels against the substrate's, from where a common vacuum level puts them."}, "search": ["the learned potential PET-MAD, with D3's dispersion, relaxed 48 placings of 2 pairs of endings, and has a work of separation of 1.31 J/m² for this one", "ZnTe ends, before relaxing and in one cell of its face, in ZnTe, ZnTe at 2.2 Å", "CaPtO₃ ends, before relaxing and in one cell of its face, in O₂, Ca at 0.4 Å, Pt₂O at 1.0 Å, O at 1.4 Å"], "other_endings": ["in the same DFT with CaPtO₃ ending in O, O at 0.8 Å, Ca at 1.1 Å, Pt₂O at 1.8 Å (the cut goes through a plane of O₂, and leaves it partly filled, with O), which ranks 0.25 J/m² behind: valence offset −0.45 eV, conduction offset +0.63 eV, dipole +0.94 eV and work of separation 1.23 J/m², with a bare ionisation energy of 6.76 eV for CaPtO₃ and O–Zn nearest across (its joined cell's furthest atom, of Zn, moved 1.41 Å; less sure, for a field in a slab, next to no gap in the joined cell, states deep in a bare slab's gap and a rearranged joined cell)"], "bonding": "shortest distance across 1.88 Å (O–Zn, the film's atom first); contacts within 1.17 times their covalent radii and 0.7 Å of both atoms' shortest: O–Zn 7.6 per nm² at 1.88–2.10 Å, O–Te 1.3 per nm² at 2.01 Å, Pt–Zn 1.3 per nm² at 2.53 Å, Pt–Te 3.8 per nm² at 2.72–3.12 Å, Ca–Te 2.5 per nm² at 2.93–3.09 Å", "structure": {"cell_A": [[4.303, 6.085, 0.0], [-8.606, 6.085, 0.0], [0.0, 0.0, 56.0]], "symbols": "Zn Te Zn Te Zn Te Zn Te Zn Te Zn Te Zn Te Zn Te Zn Te Zn Te Zn Te Zn Te Zn Te Zn Te Zn Te Zn Te Zn Te Zn Te Zn Te Zn Te Zn Te Zn Te Zn Te Zn Te Zn Te Zn Te Zn Te O O Ca O Pt Pt O Ca O O O O Ca O Pt Pt O Ca O O O O Ca O Pt Pt O Ca O O O O Ca O Pt Pt O Ca O O O O Ca O Pt Pt O Ca O O O O Ca O Pt Pt O Ca O O O O Ca O Pt Pt O Ca O O O O Ca O Pt Pt O Ca O O O O Ca O Pt Pt O Ca O O O O Ca O Pt Pt O Ca O O O O Ca O Pt Pt O Ca O O O O Ca O Pt Pt O Ca O O O O Ca O Pt Pt O Ca O O O O Ca O Pt Pt O Ca O O O O Ca O Pt Pt O Ca O O O O Ca O Pt Pt O Ca O O", "substrate_atoms": 54, "positions_from_the_learned_potential_A": [[-4.31, 5.62, 7.89], [-2.15, 10.49, 7.16], [-2.15, 9.14, 9.42], [-4.31, 7.61, 9.52], [-4.3, 12.16, 11.67], [-2.15, 10.63, 11.63], [-2.15, 9.13, 13.79], [-4.3, 7.61, 13.79], [-4.3, 6.09, 15.95], [-2.15, 10.65, 15.95], [-2.15, 9.13, 18.1], [-4.3, 7.61, 18.1], [-4.27, 6.03, 20.14], [-6.48, 4.63, 20.24], [-2.06, 9.0, 22.26], [-4.17, 7.43, 22.36], [-3.95, 9.41, 24.19], [-6.48, 5.11, 23.83], [-4.31, 11.7, 7.89], [2.15, 4.4, 7.16], [2.15, 3.06, 9.42], [-0.0, 1.53, 9.52], [0.0, 6.07, 11.67], [2.15, 4.55, 11.63], [-6.45, 9.13, 13.79], [-0.0, 1.52, 13.79], [0.0, 0.0, 15.95], [2.15, 4.56, 15.95], [2.15, 3.04, 18.1], [-0.0, 1.52, 18.1], [4.22, 6.12, 20.3], [2.15, 4.5, 20.27], [-6.41, 8.79, 22.2], [-0.18, 1.58, 22.47], [-0.69, 0.49, 24.91], [2.23, 4.23, 24.32], [-0.01, 5.62, 7.89], [-2.15, 4.4, 7.16], [-2.15, 3.06, 9.42], [-0.0, 7.61, 9.52], [-4.3, 6.07, 11.67], [-2.15, 4.55, 11.63], [-2.15, 3.04, 13.79], [0.0, 7.61, 13.79], [-0.0, 6.09, 15.95], [-2.15, 4.56, 15.95], [-2.15, 3.04, 18.1], [-0.0, 7.61, 18.1], [0.06, 6.07, 20.24], [-2.11, 4.6, 20.21], [-2.18, 3.25, 22.42], [0.11, 7.61, 22.42], [0.57, 7.2, 24.91], [-2.69, 4.73, 24.6], [0.27, 5.15, 48.84], [-1.69, 2.37, 48.84], [0.52, 7.45, 48.42], [1.02, 2.53, 48.13], [-0.54, 1.4, 47.69], [1.57, 4.38, 47.69], [2.14, 6.31, 47.42], [-1.53, 4.34, 47.47], [-0.97, 6.61, 46.69], [-3.49, 3.04, 46.69], [1.11, 4.4, 45.76], [-0.71, 1.83, 45.76], [1.33, 6.87, 45.42], [-2.1, 4.74, 45.12], [-8.09, 6.69, 44.76], [-5.94, 9.73, 44.76], [3.12, 5.61, 44.5], [-0.43, 3.56, 44.09], [-0.04, 5.99, 43.67], [-2.59, 2.37, 43.67], [1.89, 3.78, 42.87], [0.14, 1.32, 42.87], [2.21, 6.26, 42.52], [-1.27, 4.15, 42.02], [-2.98, 3.08, 41.78], [-0.83, 6.12, 41.78], [-4.69, 11.14, 41.54], [0.43, 2.95, 41.05], [0.76, 5.42, 40.69], [-1.8, 1.81, 40.69], [-5.92, 9.31, 39.9], [-7.67, 6.84, 39.9], [3.01, 5.69, 39.54], [-0.48, 3.59, 39.05], [-2.18, 2.52, 38.81], [-0.04, 5.56, 38.81], [0.41, 7.53, 38.57], [1.23, 2.39, 38.07], [1.55, 4.86, 37.71], [-1.0, 1.24, 37.71], [-0.83, 5.7, 36.92], [-2.57, 3.23, 36.92], [-4.8, 11.22, 36.56], [0.32, 3.03, 36.07], [-1.39, 1.96, 35.83], [0.76, 5.0, 35.83], [1.2, 6.97, 35.59], [-6.58, 7.91, 35.1], [2.35, 4.3, 34.74], [-0.21, 0.68, 34.74], [-0.03, 5.14, 33.94], [-1.78, 2.67, 33.95], [0.29, 7.61, 33.59], [1.11, 2.47, 33.09], [-0.6, 1.4, 32.85], [1.55, 4.44, 32.85], [2.0, 6.41, 32.61], [-1.49, 4.31, 32.12], [-5.47, 9.82, 31.76], [-8.02, 6.2, 31.76], [0.76, 4.6, 30.98], [-1.02, 2.11, 30.99], [1.09, 7.05, 30.62], [-6.71, 8.02, 30.15], [0.22, 0.82, 29.89], [2.35, 3.89, 29.88], [2.81, 5.84, 29.65], [-0.65, 3.67, 29.26], [-0.41, 6.24, 28.78], [-2.95, 2.53, 28.79], [1.52, 4.08, 28.01], [-0.19, 1.57, 28.03], [1.89, 6.44, 27.64], [-1.6, 4.33, 27.35], [-7.63, 6.51, 26.83], [-5.49, 9.53, 26.87], [3.62, 5.4, 26.6], [0.01, 3.24, 26.24], [0.37, 5.59, 25.96], [-2.04, 1.84, 25.76], [-4.03, 8.19, 48.84], [-5.99, 5.41, 48.84], [-3.79, 10.5, 48.42], [-3.28, 5.57, 48.13], [-4.84, 4.45, 47.69], [-2.74, 7.42, 47.69], [-2.17, 9.35, 47.42], [-5.84, 7.38, 47.47], [-5.27, 9.66, 46.69], [-7.79, 6.09, 46.69], [-3.2, 7.44, 45.76], [-5.01, 4.87, 45.76], [-2.97, 9.92, 45.42], [-6.4, 7.78, 45.12], [-3.78, 3.65, 44.76], [-1.63, 6.69, 44.76], [-1.18, 8.65, 44.5], [-4.74, 6.6, 44.09], [-4.34, 9.03, 43.67], [-6.89, 5.41, 43.67], [-2.42, 6.83, 42.87], [-4.16, 4.36, 42.87], [-2.09, 9.3, 42.52], [-5.57, 7.2, 42.02], [-7.28, 6.12, 41.78], [-5.13, 9.17, 41.78], [-0.39, 8.09, 41.54], [-3.87, 5.99, 41.05], [-3.55, 8.47, 40.69], [-6.1, 4.85, 40.69], [-1.62, 6.26, 39.9], [-3.37, 3.8, 39.9], [-1.3, 8.74, 39.54], [-4.78, 6.63, 39.05], [-6.49, 5.56, 38.81], [-4.34, 8.61, 38.81], [-3.89, 10.58, 38.57], [-3.08, 5.43, 38.07], [-2.75, 7.9, 37.71], [-5.3, 4.29, 37.71], [-5.13, 8.74, 36.92], [-6.87, 6.28, 36.92], [-0.5, 8.18, 36.56], [-3.98, 6.07, 36.07], [-5.69, 5.0, 35.83], [-3.54, 8.04, 35.83], [-3.1, 10.01, 35.59], [-2.28, 4.87, 35.1], [-1.96, 7.34, 34.74], [-4.51, 3.72, 34.74], [-4.33, 8.18, 33.94], [-6.08, 5.71, 33.95], [-4.01, 10.66, 33.59], [-3.19, 5.51, 33.09], [-4.9, 4.44, 32.85], [-2.75, 7.48, 32.85], [-2.3, 9.45, 32.61], [-5.79, 7.35, 32.12], [-1.16, 6.78, 31.76], [-3.72, 3.16, 31.76], [-3.55, 7.62, 30.98], [-5.27, 5.12, 30.98], [-3.18, 10.08, 30.56], [-2.4, 4.94, 30.13], [-4.1, 3.85, 29.86], [-1.98, 6.91, 29.88], [-1.5, 8.86, 29.55], [-5.05, 6.78, 29.18], [-4.71, 9.27, 28.76], [-7.11, 5.63, 28.99], [-2.82, 7.05, 28.02], [-4.43, 4.53, 27.93], [-2.22, 9.46, 27.42], [-5.98, 7.6, 27.14], [-3.21, 3.28, 26.84], [-1.24, 6.25, 26.91], [-0.58, 8.17, 26.28], [-4.3, 6.49, 26.27], [-3.86, 8.73, 25.94], [-6.3, 5.25, 25.86]], "relaxed_positions_A": [[-4.31, 5.62, 7.89], [-2.15, 10.49, 7.16], [-2.15, 9.14, 9.42], [-4.31, 7.61, 9.52], [-4.3, 12.16, 11.67], [-2.15, 10.63, 11.63], [-2.15, 9.13, 13.79], [-4.3, 7.61, 13.79], [-4.3, 6.09, 15.95], [-2.15, 10.65, 15.95], [-2.15, 9.13, 18.1], [-4.3, 7.61, 18.1], [-4.28, 6.03, 20.15], [-6.48, 4.6, 20.26], [-2.04, 8.98, 22.29], [-4.18, 7.44, 22.35], [-3.97, 9.47, 24.19], [-6.42, 5.1, 23.83], [-4.31, 11.7, 7.89], [2.15, 4.4, 7.16], [2.15, 3.06, 9.42], [-0.0, 1.53, 9.52], [0.0, 6.07, 11.67], [2.15, 4.55, 11.63], [-6.45, 9.13, 13.79], [0.0, 1.52, 13.79], [0.0, 0.0, 15.95], [2.15, 4.56, 15.95], [2.15, 3.04, 18.1], [0.0, 1.52, 18.1], [4.22, 6.12, 20.3], [2.16, 4.5, 20.26], [-6.41, 8.81, 22.22], [-0.15, 1.55, 22.46], [-0.7, 0.5, 24.93], [2.2, 4.26, 24.35], [-0.01, 5.62, 7.89], [-2.15, 4.4, 7.16], [-2.15, 3.06, 9.42], [-0.0, 7.61, 9.52], [-4.3, 6.07, 11.67], [-2.15, 4.55, 11.63], [-2.15, 3.04, 13.79], [0.0, 7.61, 13.79], [0.0, 6.09, 15.95], [-2.15, 4.56, 15.95], [-2.15, 3.04, 18.1], [0.0, 7.61, 18.1], [0.06, 6.05, 20.24], [-2.12, 4.59, 20.22], [-2.17, 3.21, 22.44], [0.11, 7.58, 22.42], [0.57, 7.2, 24.93], [-2.7, 4.74, 24.6], [0.28, 5.13, 48.83], [-1.68, 2.36, 48.82], [0.53, 7.44, 48.41], [1.03, 2.52, 48.12], [-0.53, 1.39, 47.67], [1.58, 4.37, 47.68], [2.15, 6.3, 47.4], [-1.52, 4.33, 47.46], [-0.96, 6.6, 46.67], [-3.48, 3.03, 46.67], [1.12, 4.39, 45.75], [-0.7, 1.82, 45.74], [1.34, 6.86, 45.4], [-2.09, 4.73, 45.11], [-8.08, 6.68, 44.75], [-5.93, 9.72, 44.75], [3.13, 5.6, 44.48], [-0.42, 3.55, 44.07], [-0.03, 5.97, 43.65], [-2.58, 2.36, 43.65], [1.9, 3.77, 42.86], [0.15, 1.3, 42.86], [2.22, 6.25, 42.5], [-1.26, 4.14, 42.01], [-2.97, 3.07, 41.77], [-0.82, 6.11, 41.77], [-4.68, 11.13, 41.53], [0.44, 2.94, 41.03], [0.76, 5.41, 40.67], [-1.79, 1.79, 40.67], [-5.91, 9.3, 39.88], [-7.66, 6.83, 39.88], [3.02, 5.68, 39.52], [-0.47, 3.58, 39.03], [-2.18, 2.51, 38.79], [-0.03, 5.55, 38.79], [0.42, 7.52, 38.55], [1.24, 2.38, 38.06], [1.56, 4.85, 37.7], [-0.99, 1.23, 37.7], [-0.82, 5.69, 36.91], [-2.56, 3.22, 36.91], [-4.79, 11.21, 36.55], [0.33, 3.02, 36.06], [-1.38, 1.95, 35.81], [0.77, 4.99, 35.81], [1.21, 6.96, 35.57], [-6.57, 7.9, 35.08], [2.35, 4.29, 34.72], [-0.2, 0.67, 34.72], [-0.02, 5.13, 33.93], [-1.77, 2.66, 33.93], [0.3, 7.6, 33.57], [1.12, 2.46, 33.08], [-0.59, 1.38, 32.84], [1.56, 4.43, 32.84], [2.01, 6.4, 32.6], [-1.48, 4.29, 32.1], [-5.46, 9.81, 31.74], [-8.01, 6.19, 31.74], [0.76, 4.58, 30.97], [-1.0, 2.1, 30.98], [1.1, 7.04, 30.62], [-6.7, 8.0, 30.14], [0.22, 0.81, 29.88], [2.35, 3.88, 29.87], [2.81, 5.83, 29.64], [-0.64, 3.66, 29.26], [-0.41, 6.25, 28.78], [-2.97, 2.52, 28.79], [1.51, 4.07, 28.01], [-0.18, 1.57, 28.02], [1.89, 6.46, 27.66], [-1.62, 4.33, 27.35], [-7.63, 6.51, 26.82], [-5.52, 9.53, 26.86], [3.6, 5.41, 26.61], [0.01, 3.22, 26.28], [0.38, 5.59, 26.0], [-2.06, 1.86, 25.78], [-4.02, 8.18, 48.83], [-5.98, 5.4, 48.82], [-3.78, 10.48, 48.41], [-3.27, 5.56, 48.12], [-4.83, 4.43, 47.67], [-2.73, 7.41, 47.68], [-2.16, 9.34, 47.4], [-5.83, 7.37, 47.46], [-5.26, 9.65, 46.67], [-7.78, 6.08, 46.67], [-3.19, 7.43, 45.75], [-5.0, 4.86, 45.74], [-2.96, 9.9, 45.4], [-6.39, 7.77, 45.11], [-3.77, 3.63, 44.75], [-1.62, 6.68, 44.75], [-1.17, 8.64, 44.48], [-4.73, 6.59, 44.07], [-4.33, 9.02, 43.65], [-6.89, 5.4, 43.65], [-2.41, 6.81, 42.86], [-4.15, 4.35, 42.86], [-2.08, 9.29, 42.5], [-5.57, 7.18, 42.01], [-7.27, 6.11, 41.77], [-5.12, 9.16, 41.77], [-0.38, 8.08, 41.53], [-3.86, 5.98, 41.03], [-3.54, 8.45, 40.67], [-6.09, 4.84, 40.67], [-1.61, 6.25, 39.88], [-3.36, 3.78, 39.88], [-1.29, 8.73, 39.52], [-4.77, 6.62, 39.03], [-6.48, 5.55, 38.79], [-4.33, 8.59, 38.79], [-3.88, 10.56, 38.55], [-3.07, 5.42, 38.06], [-2.74, 7.89, 37.7], [-5.3, 4.27, 37.7], [-5.12, 8.73, 36.91], [-6.87, 6.27, 36.91], [-0.49, 8.16, 36.55], [-3.98, 6.06, 36.06], [-5.68, 4.99, 35.81], [-3.53, 8.03, 35.81], [-3.09, 10.0, 35.57], [-2.27, 4.86, 35.08], [-1.95, 7.33, 34.72], [-4.5, 3.71, 34.72], [-4.32, 8.17, 33.93], [-6.07, 5.7, 33.93], [-4.0, 10.64, 33.57], [-3.18, 5.5, 33.08], [-4.89, 4.43, 32.84], [-2.74, 7.47, 32.84], [-2.29, 9.44, 32.6], [-5.78, 7.34, 32.1], [-1.15, 6.77, 31.74], [-3.71, 3.15, 31.74], [-3.55, 7.6, 30.96], [-5.25, 5.12, 30.97], [-3.19, 10.07, 30.56], [-2.39, 4.92, 30.12], [-4.09, 3.85, 29.85], [-1.98, 6.91, 29.87], [-1.5, 8.86, 29.55], [-5.07, 6.76, 29.18], [-4.7, 9.28, 28.74], [-7.12, 5.6, 28.97], [-2.83, 7.05, 28.02], [-4.43, 4.54, 27.93], [-2.25, 9.49, 27.45], [-6.0, 7.6, 27.16], [-3.23, 3.3, 26.84], [-1.25, 6.24, 26.92], [-0.6, 8.17, 26.29], [-4.29, 6.53, 26.29], [-3.87, 8.77, 25.93], [-6.29, 5.25, 25.84]], "largest_force_eV_per_A": 0.016}, "notes_on_the_results": {"warnings": ["Alone, the slab of CaPtO₃ has states deep in its gap, as a face that isn't fully reconstructed does. Its bare levels, the dipole and the work may therefore be far from a real surface's, and so may the line-up where the crystals hardly bond.", "The joined cell has rearranged, moving an atom of Zn in ZnTe by 3.4 Å, and another search could end elsewhere.", "The crystals have begun to react or mix, and the values include that. These atoms have lost at least half of their shortest bonds to their own crystal, and are bonded to the other: 1 Te of ZnTe (from Zn to Pt)."]}, "run_times": ["structure search with the learned potential PET-MAD and D3 (214 atoms): 755 s on 16 vCPUs (AMD EPYC).", "r²SCAN+rVV10 potentials and edges of a bulk crystal in our DFT code, 2 runs (2 to 10 atoms): 4 to 5 s each on 16 vCPUs (AMD EPYC).", "HSE06 band edges of a bulk crystal in our DFT code, 2 runs (2 to 10 atoms): 6 to 26 s each on 16 vCPUs (AMD EPYC, Intel Xeon).", "r²SCAN+rVV10 relaxation of a slab in our DFT code, 5 runs (54 to 214 atoms): 30 to 1,368 s each on 16 vCPUs (AMD EPYC, Intel Xeon).", "r²SCAN+rVV10 single point of a slab in our DFT code, 5 runs (54 to 214 atoms): 38 to 593 s each on 16 vCPUs (AMD EPYC, Intel Xeon)."]}